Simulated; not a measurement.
{"series": "Adsorption of aromatic rings on Si(100)-(2×1), with one H on each dimer atom", "what_changes": "the ring", "about": "These values are gathered from the members' own records, and the series may have further members that aren't given here. A pair of members is compared in the methods that have both. The methods disagree on it if two put it in opposite orders, each by more than any stated margin, and it's otherwise too close to tell if one is within that margin. Signs are counted likewise. A percentage is null where the mean size is within the margin. Agreement between methods doesn't show that they're right.", "quantities": [{"quantity": "adsorption energy, in eV", "methods_and_checks": ["Plane-wave PAW DFT, with one adsorbate in a periodic slab's cell. A learned potential proposed the poses, r²SCAN+rVV10 relaxed the best, and the other functionals took its lowest structure, which they relaxed again on metals and left as it was elsewhere, so another form may be lower in them. Each value is for the lowest structure found in which the adsorbate stays whole, counted from the clean slab and the free adsorbate, and is negative for binding. A member that reacted in every start, or in effect in its lowest structure, is missing. Reactions weren't searched for and no barrier was calculated, so a member with no remark on a lower product may be only metastable too. Members can also differ in their cell, as each one's coverage shows, and unlike surfaces in their slab's thickness and in how fully they're ended."], "members": [{"member": "C6H6", "note": "0.8 per nm²; no bond to the surface; its class is unchecked against measurements", "r²SCAN+rVV10": -0.27, "rev-vdW-DF2": -0.27, "RPBE-D3": -0.29, "HSE06-D3": -0.36, "ωB97M-V": -0.34}, {"member": "pyridine", "note": "0.8 per nm²; no bond to the surface; its class is unchecked against measurements", "r²SCAN+rVV10": -0.3, "rev-vdW-DF2": -0.28, "RPBE-D3": -0.27, "HSE06-D3": -0.34, "ωB97M-V": -0.36}, {"member": "pyrrole", "note": "0.8 per nm²; no bond to the surface; its class is unchecked against measurements", "r²SCAN+rVV10": -0.29, "rev-vdW-DF2": -0.28, "RPBE-D3": -0.28, "HSE06-D3": -0.35, "ωB97M-V": -0.34}, {"member": "thiophene", "note": "0.8 per nm²; no bond to the surface; its class is unchecked against measurements", "r²SCAN+rVV10": -0.29, "rev-vdW-DF2": -0.3, "RPBE-D3": -0.3, "HSE06-D3": -0.41, "ωB97M-V": -0.38}, {"member": "imidazole", "note": "0.8 per nm²; no bond to the surface; its class is unchecked against measurements", "r²SCAN+rVV10": -0.3, "rev-vdW-DF2": -0.3, "RPBE-D3": -0.29, "HSE06-D3": -0.36, "ωB97M-V": -0.35}, {"member": "triazole", "note": "0.8 per nm²; no bond to the surface; its class is unchecked against measurements", "r²SCAN+rVV10": -0.28, "rev-vdW-DF2": -0.26, "RPBE-D3": -0.23, "HSE06-D3": -0.3, "ωB97M-V": -0.34}, {"member": "benzotriazole", "note": "0.8 per nm²; no bond to the surface; its class is unchecked against measurements", "r²SCAN+rVV10": -0.4, "rev-vdW-DF2": -0.4, "RPBE-D3": -0.4, "HSE06-D3": -0.51, "ωB97M-V": -0.49}], "agreement": {"margin": 0.05, "all methods": {"on_each_member's_sign": {"agree": 7, "disagree": 0}, "on_each_pair's_order": {"agree": 6, "disagree": 0, "too_close_to_tell": 15}}, "rev-vdW-DF2 against r²SCAN+rVV10": {"on_each_member's_sign": {"agree": 7, "disagree": 0}, "on_each_pair's_order": {"agree": 6, "disagree": 0, "too_close_to_tell": 15}, "mean_difference": 0.00571, "mean_absolute_difference_as_percent_of_the_mean_size": 2.8, "mean_absolute_difference_in_changes_between_members_as_percent_of_their_mean_size": null}, "RPBE-D3 against r²SCAN+rVV10": {"on_each_member's_sign": {"agree": 7, "disagree": 0}, "on_each_pair's_order": {"agree": 6, "disagree": 0, "too_close_to_tell": 15}, "mean_difference": 0.01, "mean_absolute_difference_as_percent_of_the_mean_size": 6.1, "mean_absolute_difference_in_changes_between_members_as_percent_of_their_mean_size": null}, "HSE06-D3 against r²SCAN+rVV10": {"on_each_member's_sign": {"agree": 7, "disagree": 0}, "on_each_pair's_order": {"agree": 6, "disagree": 0, "too_close_to_tell": 15}, "mean_difference": -0.0714, "mean_absolute_difference_as_percent_of_the_mean_size": 23.5, "mean_absolute_difference_in_changes_between_members_as_percent_of_their_mean_size": null}, "ωB97M-V against r²SCAN+rVV10": {"on_each_member's_sign": {"agree": 7, "disagree": 0}, "on_each_pair's_order": {"agree": 6, "disagree": 0, "too_close_to_tell": 15}, "mean_difference": -0.0671, "mean_absolute_difference_as_percent_of_the_mean_size": 22.1, "mean_absolute_difference_in_changes_between_members_as_percent_of_their_mean_size": null}}}]}